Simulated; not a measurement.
{"material": "R-3 ZnSnF₆(01-12) on R3c BiAlO₃(11-20)", "family": "junctions of semiconductors and insulators", "design": {"substrate": "BiAlO3", "film": "ZnSnF6", "fit": 1}, "method": "One abrupt interface between two stoichiometric slabs in vacuum, at 0 K, with the film strained to the substrate. Indices are on the axes of each space group's standard setting. Each crystal was relaxed beforehand in r²SCAN+rVV10 in VASP. The learned potential PET-MAD ranked its faces and endings, and with D3 chose the arrangement, and but for magnetic metals and some other magnets set the film's thinning and inner displacements and each slab's far face, which DFT holds as they are. r²SCAN+rVV10 in our DFT code (PAW, 480 eV, dipole correction) relaxed up to 6 Å on each side of the interface, and the same atoms of each slab alone, for up to three pairs of endings. The values are those of the pair with the highest work of separation less the cost of its two cuts, which is the potential's less what the bare slabs gain in DFT. That pair's bare substrate is then looked up in a table, made once beforehand, of the slabs that this library's calculations relaxed for the same cut of that face. The lowest in the same cell and on the same k-mesh is taken, unless one on another mesh, or in a smaller cell that tiles this one, is clearly lower. Any with more paired anions is passed over. The table's slab is run as it stands, in this cell and on this k-mesh, and here it's 0.08 J/m² lower than the search's own. So the work of separation, the substrate's bare levels and the dipole are that slab's. The bare film is the search's own, and may not be its lowest. The field that carries the joined cell's band edges to the interface is still fitted with the search's own slab. Band edges are those of the unstrained bulk crystals in HSE06, plus any spin–orbit shift, lined up by the atoms' potentials in each slab's middle, and followed to the interface along any field there. The spin–orbit shifts of BiAlO₃ are HSE06's own, on that build. They're how far the whole zone's edges move, against the mean potential, when the coupling is turned on. The spin–orbit shifts of ZnSnF₆ are from r²SCAN in VASP.", "check_against_measurements": {"summary": "The valence offsets were compared with published measurements on 103 pairs, whatever face was measured, and the conduction offsets on 40, many of them derived from measured gaps. They were 0.91 and 0.93 eV off (root mean square). Half of the valence offsets were within 0.38 eV, but 19 missed by over 1 eV, and the worst by 3.9 eV. Sorted afterwards, those with a face that is said to be made neutral by a partly filled plane, or with a warning of a field, did no better than predicting no change, and those with a gap of over 6 eV were about 1.2 eV off. The work and the dipole are unchecked. About a fifth of the library was added after this comparison: most of its magnets, ordered alloys and semimetals, every crystal of over 24 atoms, and those with Pr, Nd or a noble gas.", "properties": {"valence offset": {"bar": "missed, with a mean error in a change of 0.92 eV, against a bar of 0.35 and 1.76 for predicting no change", "least_change_taken_as_resolved": "0.95 eV"}, "conduction offset": {"bar": "missed, with a mean error in a change of 0.70 eV, against a bar of 0.35 and 1.42 for predicting no change", "least_change_taken_as_resolved": "0.95 eV"}}}, "known_limit": "Our DFT code often warns that a k-mesh, which is shifted off Γ, lacks the crystal's symmetry. For 107 bulk crystals with that warning, the HSE06 gaps were within 0.1 eV of VASP's. Its effect on the slabs is untested.", "warnings": ["Nothing tests how far the two crystals would react in time, or whether this interface could be grown. Other faces, endings or oxygen contents can give very different values."], "caution": "Some of these results are doubtful; see the notes after them.", "substrate": {"formula": "BiAlO3", "space_group": "R3c", "lattice_lengths_A": [5.351, 5.351, 13.242], "face": "(11-20)", "cells_in_the_ending": 1, "outer_planes_before_relaxing": "O₂, Bi₂Al₂O at 1.2 Å, O at 1.5 Å, O₄ at 2.6 Å (the cut goes through a plane of O₄, and leaves it partly filled, with O₂)", "on_the_relaxed_bare_face": "each element's outermost atom lies at a depth of 0.0 Å for O, 0.7 Å for Bi and 1.1 Å for Al", "hse06_gap_eV": 3.56, "r2scan_rvv10_gap_without_spin_orbit_coupling_eV": 3.33, "spin_orbit_coupling_included": true, "bare_ionisation_energy_eV": null, "bare_electron_affinity_eV": null}, "film": {"formula": "ZnSnF6", "space_group": "R-3", "lattice_lengths_A": [5.0, 5.0, 13.991], "face": "(01-12)", "cells_in_the_ending": 1, "outer_planes_before_relaxing": "F, F₂ at 1.3 Å, ZnSn at 1.8 Å, F₂ at 2.4 Å (the cut goes through a plane of F₂, and leaves it partly filled, with F)", "on_the_relaxed_bare_face": "each element's outermost atom lies at a depth of 0.0 Å for F, 1.7 Å for Sn and 2.0 Å for Zn", "note": "The lattice lengths are the unstrained crystal's, and the bare levels the strained film's.", "hse06_gap_eV": 6.33, "r2scan_rvv10_gap_without_spin_orbit_coupling_eV": 4.55, "spin_orbit_coupling_included": true, "bare_ionisation_energy_eV": 11.97, "bare_electron_affinity_eV": 5.64}, "fit": "3 cells of ZnSnF₆(01-12) on 2 of BiAlO₃(11-20), with [01-1-1] along [1-10-1], in 81.8 Å² and 260 atoms; the film is strained by +1.3% and −1.8% in the plane and +0.5% along its normal", "values": {"valence_offset_eV": -3.14, "conduction_offset_eV": -0.37, "work_of_separation_J_per_m2": null, "shortest_distance_across_A": 1.79, "interface_dipole_eV": null, "alignment": "staggered (type II), with the lower conduction edge in ZnSnF₆ and the higher valence edge in BiAlO₃"}, "standard_errors": {}, "definitions": {"valence_offset_eV": "The film's valence edge less the substrate's.", "conduction_offset_eV": "The film's conduction edge less the substrate's.", "work_of_separation_J_per_m2": "The energy to part the interface into two relaxed slabs, with the film still strained.", "shortest_distance_across_A": "The shortest distance between an atom of the substrate and one of the film.", "interface_dipole_eV": "How far joining raises the film's levels against the substrate's, from where a common vacuum level puts them."}, "search": ["BiAlO₃ ends, before relaxing and in one cell of its face, in O₂, Bi₂Al₂O at 1.2 Å, O at 1.5 Å, O₄ at 2.6 Å (the cut goes through a plane of O₄, and leaves it partly filled, with O₂)", "ZnSnF₆ ends, before relaxing and in one cell of its face, in F, F₂ at 1.3 Å, ZnSn at 1.8 Å, F₂ at 2.4 Å (the cut goes through a plane of F₂, and leaves it partly filled, with F)"], "other_endings": null, "bonding": "shortest distance across 1.79 Å (F–Al, the film's atom first); contacts within 1.17 times their covalent radii and 0.7 Å of both atoms' shortest: F–Al 3.7 per nm² at 1.79–1.94 Å, Sn–O 2.4 per nm² at 1.94–2.02 Å, Zn–O 1.2 per nm² at 1.96 Å, F–Bi 1.2 per nm² at 2.34 Å", "structure": {"cell_A": [[5.388, 0.0, 0.0], [0.146, 15.187, 0.0], [0.0, 0.0, 50.4]], "symbols": "O O O Bi Bi Al Al O O O O O O Bi Bi Al Al O O O O O O Bi Bi Al Al O O O O O O Bi Bi Al Al O O O O O O Bi Bi Al Al O O O O O O Bi Bi Al Al O O O O O O Bi Bi Al Al O O O O O O Bi Bi Al Al O O O O O O Bi Bi Al Al O O O O O O Bi Bi Al Al O O O O O O Bi Bi Al Al O O O O O O Bi Bi Al Al O O O O O O Bi Bi Al Al O O O O O O Bi Bi Al Al O O O F F F Zn Sn F F F F F F Zn Sn F F F F F F Zn Sn F F F F F F Zn Sn F F F F F F Zn Sn F F F F F F Zn Sn F F F F F F Zn Sn F F F F F F Zn Sn F F F F F F Zn Sn F F F F F F Zn Sn F F F F F F Zn Sn F F F F F F Zn Sn F F F F F F Zn Sn F F F F F F Zn Sn F F F F F F Zn Sn F F F", "substrate_atoms": 140, "positions_from_the_learned_potential_A": [[1.23, 2.21, 6.77], [4.51, 5.86, 6.61], [3.18, 0.38, 7.49], [5.33, 0.05, 7.52], [0.2, 3.83, 7.73], [3.21, 5.83, 7.86], [2.71, 2.1, 7.81], [3.01, 3.98, 7.83], [4.57, 2.13, 8.85], [1.72, 6.19, 8.89], [4.39, 6.18, 9.21], [1.88, 2.04, 9.4], [0.51, 4.07, 10.16], [2.79, 3.83, 10.48], [2.76, 0.03, 10.41], [0.29, 2.1, 10.4], [0.36, 5.93, 10.41], [0.45, 0.25, 10.66], [1.93, 5.85, 11.59], [4.35, 2.37, 11.68], [1.65, 2.42, 11.88], [4.62, 5.86, 11.92], [3.15, 0.26, 12.89], [0.06, 0.04, 13.1], [0.1, 3.84, 13.1], [3.06, 5.91, 13.1], [3.02, 2.12, 13.1], [3.19, 4.06, 13.32], [4.58, 2.07, 14.29], [1.71, 6.17, 14.38], [4.41, 6.17, 14.51], [1.89, 2.07, 14.59], [0.5, 4.06, 15.57], [2.79, 3.84, 15.78], [2.76, 0.04, 15.78], [0.33, 2.12, 15.78], [0.37, 5.91, 15.78], [0.46, 0.26, 15.99], [1.92, 5.86, 16.97], [4.37, 2.37, 17.05], [1.68, 2.37, 17.18], [4.62, 5.86, 17.27], [3.15, 0.26, 18.24], [0.06, 0.04, 18.45], [0.1, 3.84, 18.45], [3.06, 5.91, 18.45], [3.02, 2.12, 18.45], [3.19, 4.06, 18.67], [4.56, 2.0, 19.71], [1.66, 6.14, 19.64], [4.41, 6.14, 19.82], [1.85, 1.97, 19.95], [0.46, 4.02, 20.95], [2.77, 3.87, 21.3], [2.78, 0.13, 21.1], [0.32, 2.11, 21.21], [0.37, 5.9, 21.06], [0.5, 0.22, 21.53], [1.93, 5.83, 22.16], [4.42, 2.26, 22.61], [1.69, 2.36, 22.57], [4.65, 5.97, 22.58], [2.77, 0.2, 23.7], [0.65, 15.17, 23.87], [5.35, 3.94, 23.91], [2.92, 6.02, 23.74], [2.98, 2.17, 23.92], [3.15, 4.17, 23.74], [4.24, 2.53, 25.33], [1.47, 6.16, 24.84], [1.3, 9.81, 6.77], [4.59, 13.45, 6.61], [3.25, 7.98, 7.49], [5.4, 7.64, 7.52], [0.27, 11.42, 7.73], [3.28, 13.43, 7.86], [2.78, 9.7, 7.81], [3.08, 11.58, 7.83], [4.64, 9.73, 8.85], [1.8, 13.78, 8.89], [4.46, 13.78, 9.21], [1.96, 9.63, 9.4], [0.59, 11.67, 10.16], [2.86, 11.42, 10.48], [2.84, 7.63, 10.41], [0.37, 9.7, 10.4], [0.44, 13.53, 10.41], [0.52, 7.85, 10.66], [2.0, 13.45, 11.59], [4.42, 9.97, 11.68], [1.72, 10.01, 11.88], [4.69, 13.46, 11.92], [3.23, 7.85, 12.89], [0.14, 7.64, 13.1], [0.17, 11.43, 13.1], [3.13, 13.51, 13.1], [3.1, 9.71, 13.1], [3.26, 11.65, 13.32], [4.65, 9.66, 14.29], [1.78, 13.76, 14.38], [4.48, 13.76, 14.51], [1.96, 9.66, 14.59], [0.57, 11.65, 15.57], [2.87, 11.43, 15.78], [2.83, 7.64, 15.78], [0.4, 9.71, 15.78], [0.44, 13.51, 15.78], [0.53, 7.85, 15.99], [2.0, 13.46, 16.97], [4.44, 9.96, 17.05], [1.75, 9.96, 17.18], [4.69, 13.46, 17.27], [3.23, 7.85, 18.24], [0.14, 7.64, 18.45], [0.17, 11.43, 18.45], [3.13, 13.51, 18.45], [3.1, 9.71, 18.45], [3.26, 11.65, 18.67], [4.67, 9.67, 19.6], [1.77, 13.84, 19.7], [4.48, 13.8, 19.9], [1.97, 9.7, 19.94], [0.53, 11.68, 20.85], [2.91, 11.45, 21.11], [2.84, 7.65, 21.06], [0.41, 9.73, 21.1], [0.47, 13.5, 21.13], [0.59, 7.88, 21.27], [2.08, 13.38, 22.18], [4.4, 9.88, 22.27], [1.65, 10.12, 22.57], [4.79, 13.39, 22.8], [2.77, 7.91, 23.35], [0.31, 7.6, 23.74], [0.19, 11.56, 23.92], [3.03, 13.38, 23.76], [3.17, 9.69, 23.57], [3.3, 11.55, 23.92], [4.26, 9.28, 24.95], [1.47, 13.33, 24.71], [0.78, 4.47, 43.79], [4.32, 2.75, 42.52], [1.63, 2.08, 42.5], [3.3, 6.3, 41.84], [0.61, 3.73, 42.04], [4.94, 5.33, 41.45], [2.3, 4.63, 41.46], [0.41, 3.09, 40.17], [3.06, 2.0, 40.02], [1.2, 5.41, 38.77], [3.87, 4.66, 38.79], [0.16, 3.75, 38.23], [2.88, 6.28, 38.23], [1.85, 2.85, 37.69], [4.51, 2.1, 37.68], [2.64, 5.56, 36.4], [5.33, 4.47, 36.36], [3.41, 2.86, 35.07], [0.68, 2.12, 35.07], [2.42, 6.28, 34.53], [5.09, 3.75, 34.53], [4.12, 5.38, 33.98], [1.39, 4.63, 33.98], [4.86, 3.02, 32.7], [2.16, 1.94, 32.66], [0.29, 5.4, 31.37], [2.94, 4.65, 31.37], [4.64, 3.75, 30.84], [1.96, 6.28, 30.81], [0.96, 2.84, 30.29], [3.62, 2.08, 30.32], [1.68, 5.78, 28.89], [4.44, 4.33, 28.91], [2.43, 2.83, 27.87], [5.1, 1.92, 27.94], [1.43, 1.34, 27.23], [4.15, 3.46, 27.14], [3.13, 5.07, 26.7], [0.43, 4.39, 26.56], [1.64, 2.11, 25.2], [0.83, 9.54, 43.79], [4.37, 7.81, 42.52], [1.68, 7.14, 42.5], [3.35, 11.36, 41.84], [0.66, 8.8, 42.04], [4.99, 10.39, 41.45], [2.35, 9.69, 41.46], [0.46, 8.15, 40.17], [3.11, 7.06, 40.02], [1.24, 10.47, 38.77], [3.92, 9.73, 38.79], [0.21, 8.81, 38.23], [2.93, 11.34, 38.23], [1.9, 7.91, 37.69], [4.56, 7.16, 37.68], [2.69, 10.62, 36.4], [5.38, 9.53, 36.36], [3.46, 7.93, 35.07], [0.73, 7.18, 35.07], [2.47, 11.34, 34.53], [5.14, 8.81, 34.53], [4.17, 10.44, 33.98], [1.44, 9.7, 33.98], [4.91, 8.09, 32.7], [2.2, 7.0, 32.66], [0.33, 10.46, 31.37], [2.99, 9.71, 31.37], [4.68, 8.79, 30.82], [2.02, 11.34, 30.87], [0.99, 7.94, 30.31], [3.65, 7.16, 30.25], [1.77, 10.56, 29.06], [4.49, 9.47, 28.83], [2.66, 8.02, 27.13], [5.41, 7.47, 27.1], [1.55, 6.22, 26.83], [4.29, 9.11, 26.9], [3.37, 10.9, 26.84], [0.69, 10.13, 26.52], [4.18, 6.36, 24.97], [0.88, 14.6, 43.79], [4.42, 12.87, 42.52], [1.73, 12.21, 42.5], [3.25, 1.23, 41.84], [0.7, 13.86, 42.04], [4.89, 0.26, 41.45], [2.4, 14.75, 41.46], [0.5, 13.21, 40.17], [3.16, 12.12, 40.02], [1.15, 0.34, 38.77], [3.96, 14.79, 38.79], [0.26, 13.87, 38.23], [2.83, 1.22, 38.23], [1.95, 12.97, 37.69], [4.61, 12.23, 37.68], [2.59, 0.49, 36.4], [5.43, 14.59, 36.36], [3.51, 12.99, 35.07], [0.78, 12.24, 35.07], [2.38, 1.22, 34.53], [5.19, 13.87, 34.53], [4.07, 0.32, 33.98], [1.48, 14.76, 33.98], [4.95, 13.15, 32.7], [2.25, 12.06, 32.66], [0.24, 0.33, 31.37], [3.04, 14.77, 31.37], [4.74, 13.87, 30.9], [1.92, 1.22, 30.85], [1.0, 12.92, 30.24], [3.66, 12.25, 30.24], [1.73, 0.44, 29.03], [4.56, 14.72, 29.07], [2.54, 13.27, 27.75], [5.31, 12.48, 27.6], [1.64, 11.56, 27.4], [4.25, 14.1, 27.27], [3.09, 0.44, 26.64], [0.49, 14.99, 26.58], [4.13, 13.51, 25.35]], "relaxed_positions_A": [[1.23, 2.21, 6.77], [4.51, 5.86, 6.61], [3.18, 0.38, 7.49], [5.33, 0.05, 7.52], [0.2, 3.83, 7.73], [3.21, 5.83, 7.86], [2.71, 2.1, 7.81], [3.01, 3.98, 7.83], [4.57, 2.13, 8.85], [1.72, 6.19, 8.89], [4.39, 6.18, 9.21], [1.88, 2.04, 9.4], [0.51, 4.07, 10.16], [2.79, 3.83, 10.48], [2.76, 0.03, 10.41], [0.29, 2.1, 10.4], [0.36, 5.93, 10.41], [0.45, 0.25, 10.66], [1.93, 5.85, 11.59], [4.35, 2.37, 11.68], [1.65, 2.42, 11.88], [4.62, 5.86, 11.92], [3.15, 0.26, 12.89], [0.06, 0.04, 13.1], [0.1, 3.84, 13.1], [3.06, 5.91, 13.1], [3.02, 2.12, 13.1], [3.19, 4.06, 13.32], [4.58, 2.07, 14.29], [1.71, 6.17, 14.38], [4.41, 6.17, 14.51], [1.89, 2.07, 14.59], [0.5, 4.06, 15.57], [2.79, 3.84, 15.78], [2.76, 0.04, 15.78], [0.33, 2.12, 15.78], [0.37, 5.91, 15.78], [0.46, 0.26, 15.99], [1.92, 5.86, 16.97], [4.37, 2.37, 17.05], [1.68, 2.37, 17.18], [4.62, 5.86, 17.27], [3.15, 0.26, 18.24], [0.06, 0.04, 18.45], [0.1, 3.84, 18.45], [3.06, 5.91, 18.45], [3.02, 2.12, 18.45], [3.19, 4.06, 18.67], [4.57, 2.0, 19.73], [1.67, 6.15, 19.66], [4.42, 6.14, 19.84], [1.85, 1.96, 19.96], [0.47, 4.02, 20.97], [2.77, 3.87, 21.3], [2.79, 0.13, 21.08], [0.32, 2.1, 21.22], [0.38, 5.91, 21.08], [0.5, 0.22, 21.55], [1.95, 5.83, 22.17], [4.44, 2.26, 22.64], [1.7, 2.38, 22.59], [4.67, 5.99, 22.6], [2.77, 0.2, 23.74], [0.66, 15.17, 23.87], [5.37, 3.94, 23.9], [2.94, 6.02, 23.76], [3.0, 2.16, 23.93], [3.17, 4.17, 23.76], [4.26, 2.53, 25.35], [1.48, 6.16, 24.84], [1.3, 9.81, 6.77], [4.59, 13.45, 6.61], [3.25, 7.98, 7.49], [5.4, 7.64, 7.52], [0.27, 11.42, 7.73], [3.28, 13.43, 7.86], [2.78, 9.7, 7.81], [3.08, 11.58, 7.83], [4.64, 9.73, 8.85], [1.8, 13.78, 8.89], [4.46, 13.78, 9.21], [1.96, 9.63, 9.4], [0.59, 11.67, 10.16], [2.86, 11.42, 10.48], [2.84, 7.63, 10.41], [0.37, 9.7, 10.4], [0.44, 13.53, 10.41], [0.52, 7.85, 10.66], [2.0, 13.45, 11.59], [4.42, 9.97, 11.68], [1.72, 10.01, 11.88], [4.69, 13.46, 11.92], [3.23, 7.85, 12.89], [0.14, 7.64, 13.1], [0.17, 11.43, 13.1], [3.13, 13.51, 13.1], [3.1, 9.71, 13.1], [3.26, 11.65, 13.32], [4.65, 9.66, 14.29], [1.78, 13.76, 14.38], [4.48, 13.76, 14.51], [1.96, 9.66, 14.59], [0.57, 11.65, 15.57], [2.87, 11.43, 15.78], [2.83, 7.64, 15.78], [0.4, 9.71, 15.78], [0.44, 13.51, 15.78], [0.53, 7.85, 15.99], [2.0, 13.46, 16.97], [4.44, 9.96, 17.05], [1.75, 9.96, 17.18], [4.69, 13.46, 17.27], [3.23, 7.85, 18.24], [0.14, 7.64, 18.45], [0.17, 11.43, 18.45], [3.13, 13.51, 18.45], [3.1, 9.71, 18.45], [3.26, 11.65, 18.67], [4.68, 9.67, 19.61], [1.78, 13.85, 19.72], [4.48, 13.8, 19.92], [1.98, 9.69, 19.96], [0.54, 11.68, 20.87], [2.91, 11.45, 21.1], [2.85, 7.65, 21.06], [0.41, 9.74, 21.11], [0.48, 13.5, 21.15], [0.6, 7.88, 21.3], [2.08, 13.38, 22.21], [4.41, 9.88, 22.29], [1.66, 10.13, 22.58], [4.8, 13.39, 22.81], [2.77, 7.91, 23.36], [0.33, 7.62, 23.74], [0.19, 11.56, 23.9], [3.03, 13.37, 23.78], [3.17, 9.7, 23.58], [3.31, 11.55, 23.93], [4.24, 9.28, 24.97], [1.46, 13.33, 24.73], [0.78, 4.49, 43.79], [4.32, 2.76, 42.52], [1.63, 2.1, 42.51], [3.29, 6.31, 41.85], [0.6, 3.75, 42.05], [4.93, 5.34, 41.46], [2.3, 4.65, 41.46], [0.4, 3.1, 40.18], [3.06, 2.02, 40.03], [1.19, 5.42, 38.78], [3.86, 4.68, 38.79], [0.16, 3.77, 38.24], [2.87, 6.3, 38.24], [1.85, 2.87, 37.69], [4.51, 2.12, 37.69], [2.64, 5.57, 36.41], [5.33, 4.49, 36.36], [3.41, 2.88, 35.08], [0.68, 2.14, 35.08], [2.42, 6.3, 34.54], [5.09, 3.77, 34.54], [4.11, 5.4, 33.99], [1.38, 4.65, 33.99], [4.85, 3.04, 32.71], [2.15, 1.96, 32.66], [0.28, 5.41, 31.38], [2.94, 4.67, 31.38], [4.63, 3.77, 30.82], [1.96, 6.3, 30.81], [0.96, 2.88, 30.33], [3.62, 2.08, 30.36], [1.67, 5.78, 28.92], [4.43, 4.35, 28.93], [2.45, 2.84, 27.92], [5.11, 1.96, 27.97], [1.42, 1.39, 27.2], [4.15, 3.48, 27.13], [3.12, 5.08, 26.74], [0.44, 4.42, 26.61], [1.65, 2.13, 25.23], [0.83, 9.55, 43.79], [4.37, 7.83, 42.52], [1.68, 7.16, 42.51], [3.34, 11.38, 41.85], [0.65, 8.81, 42.05], [4.98, 10.41, 41.46], [2.35, 9.71, 41.46], [0.45, 8.17, 40.18], [3.1, 7.08, 40.03], [1.24, 10.49, 38.78], [3.91, 9.75, 38.79], [0.2, 8.83, 38.24], [2.92, 11.36, 38.24], [1.9, 7.93, 37.69], [4.56, 7.18, 37.69], [2.69, 10.64, 36.41], [5.37, 9.55, 36.36], [3.46, 7.95, 35.08], [0.72, 7.2, 35.08], [2.47, 11.36, 34.54], [5.14, 8.83, 34.54], [4.16, 10.46, 33.99], [1.43, 9.71, 33.99], [4.9, 8.11, 32.71], [2.2, 7.02, 32.66], [0.33, 10.48, 31.38], [2.99, 9.73, 31.38], [4.67, 8.81, 30.8], [2.01, 11.35, 30.87], [1.0, 7.97, 30.34], [3.66, 7.17, 30.28], [1.76, 10.61, 29.07], [4.48, 9.47, 28.85], [2.66, 8.02, 27.18], [5.41, 7.49, 27.16], [1.54, 6.24, 26.81], [4.29, 9.11, 26.91], [3.37, 10.91, 26.89], [0.69, 10.13, 26.58], [4.18, 6.38, 25.0], [0.87, 14.62, 43.79], [4.41, 12.89, 42.52], [1.73, 12.23, 42.51], [3.25, 1.25, 41.85], [0.7, 13.88, 42.05], [4.88, 0.28, 41.46], [2.4, 14.77, 41.46], [0.5, 13.23, 40.18], [3.15, 12.14, 40.03], [1.14, 0.36, 38.78], [3.96, 14.81, 38.79], [0.25, 13.89, 38.24], [2.83, 1.24, 38.24], [1.95, 12.99, 37.69], [4.6, 12.25, 37.69], [2.59, 0.51, 36.41], [5.42, 14.61, 36.36], [3.5, 13.01, 35.08], [0.77, 12.26, 35.08], [2.37, 1.24, 34.54], [5.19, 13.89, 34.54], [4.06, 0.34, 33.99], [1.48, 14.78, 33.99], [4.95, 13.17, 32.71], [2.25, 12.08, 32.66], [0.23, 0.35, 31.38], [3.04, 14.79, 31.38], [4.73, 13.89, 30.89], [1.92, 1.24, 30.85], [1.01, 12.96, 30.28], [3.67, 12.26, 30.27], [1.73, 0.48, 29.03], [4.55, 14.75, 29.09], [2.55, 13.28, 27.79], [5.31, 12.51, 27.66], [1.64, 11.6, 27.37], [4.25, 14.11, 27.28], [3.09, 0.46, 26.67], [0.5, 15.01, 26.62], [4.13, 13.52, 25.38]], "largest_force_eV_per_A": 0.098}, "notes_on_the_results": {"warnings": ["BiAlO₃'s bare levels, and so the dipole, are those of its partly filled plane, and may be far from a real surface's. So may the line-up, where the crystals hardly bond.", "ZnSnF₆'s bare levels, and so the dipole, are those of its partly filled plane, and may be far from a real surface's. So may the line-up, where the crystals hardly bond.", "The joined cell has rearranged, moving an atom of F in ZnSnF₆ by 2.5 Å, and another search could end elsewhere.", "The crystals have begun to react or mix, and the values include that. These atoms have lost at least half of their shortest bonds to their own crystal, and are bonded to the other: 2 F of ZnSnF₆ (from Sn to Al).", "Alone, the slab of BiAlO₃ has rearranged, moving an atom of O by 2.3 Å. Its bare levels are that slab's, and the work is measured against it.", "The method joins the film to the table's slab again only where under 0.5 J/m² of work is left, so this joined cell is the search's own, and may not be the lowest. A lower one would have a higher work, and could have another line-up and dipole.", "The comparison with measurements had each search's own bare slabs and joined cell, so it doesn't test a work that is found this way.", "The comparison with measurements had no search of the whole zone, and took every spin–orbit shift from r²SCAN, so it doesn't test how the edges of BiAlO₃ are found here."], "why_null": "Values of bare_ionisation_energy_eV, bare_electron_affinity_eV, work_of_separation_J_per_m2, interface_dipole_eV and other_endings that aren't known to be sound are left out."}, "run_times": ["structure search with the learned potential PET-MAD and D3 (260 atoms): 1,061 s on 16 vCPUs (Intel Xeon).", "r²SCAN+rVV10 potentials and edges of a bulk crystal in our DFT code, 2 runs (8 to 10 atoms): 4 to 5 s each on 16 vCPUs (AMD EPYC).", "HSE06 band edges of a bulk crystal in our DFT code, 2 runs (8 to 10 atoms): 10 to 13 s each on 16 vCPUs (AMD EPYC).", "r²SCAN+rVV10 relaxation of a slab in our DFT code, 8 runs (120 to 260 atoms): 152 to 3,928 s each on 16 vCPUs (Intel Xeon).", "r²SCAN+rVV10 single point of a slab in our DFT code, 7 runs (120 to 260 atoms): 66 to 551 s each on 16 vCPUs (AMD EPYC, Intel Xeon).", "r²SCAN+rVV10 single point of the table's slab in our DFT code (140 atoms): 106 s on 16 vCPUs (Intel Xeon).", "HSE06 band edges of BiAlO₃, at listed points and over the zone, in our DFT code (10 atoms): 27 s on 16 vCPUs (AMD EPYC).", "HSE06 band edges of BiAlO₃ over the zone, without and with spin–orbit coupling, each started from r²SCAN, in our DFT code (10 atoms): 549 s on 16 vCPUs (Intel Xeon).", "HSE06 band edges of ZnSnF₆, at listed points and over the zone, in our DFT code (8 atoms): 13 s on 16 vCPUs (AMD EPYC)."]}